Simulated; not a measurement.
{"formula": "CeLu3Ru3", "space_group": "R3m", "property": "plasma frequency and Fermi velocity", "method": {"name": "r²SCAN", "program": "The DFT code and BoltzTraP2 26.3.1", "known_error": "In our tests on 28 metals, its plasma frequencies missed the measured ones by 13% in the median and were mostly too high, most of all in the magnets Fe and FeSn, at 1.7 and 2.6 times the measured."}, "notes": ["BoltzTraP2 interpolated the bands from 172 irreducible k-points. The sums over the Fermi surface are at 300 K, without spin–orbit coupling. The plasma frequency is Drude's, unscreened. All electrons are taken to have one mean free path λ, which isn't calculated. Correlations that make electrons heavier are left out.", "Where Ce's 4f states lie at the Fermi level, their correlation can make the real velocity and plasma frequency far lower.", "The remaining notes are on the crystal's structure and ground state.", "r²SCAN leaves the 4f electron of trivalent Ce at the Fermi level, which can make an insulator a metal. A partly filled 4f shell has several states in r²SCAN, and a calculation can end in one that is up to 0.1 eV per atom above the lowest."], "values": {"plasma_frequency_eV": 3.15, "rms_fermi_velocity_1e5_m_per_s": 4.13, "resistivity_times_mean_free_path_1e-16_ohm_m2": 21.6, "lowest_plasma_frequency_eV": 2.97, "highest_plasma_frequency_eV": 3.23, "resistivity_times_mean_free_path_along_best_axis_1e-16_ohm_m2": 20.5, "resistivity_times_mean_free_path_along_worst_axis_1e-16_ohm_m2": 24.2}, "structure": {"cell": {"a": 9.256, "c": 5.855}, "sites": [["Ce", "3a", 0, 0, 0], ["Lu", "9b", 0.1367, 0.8633, 0.4637], ["Ru", "9b", 0.157, 0.843, 0.9467]], "relaxed_in": "r²SCAN", "starting_structure": "a guess, made by putting other elements into another crystal's structure, and relaxing or resizing it with learned potentials"}, "ground_state": {"method": "r²SCAN", "program": "dft", "energy_above_hull_meV_per_atom": 0, "magnetic_order": "none"}, "notes_on_the_results": {"notes": ["The plasma frequency is 3.23 eV in the ab plane and 2.97 along c, with a root mean square of 3.15. On their own k-mesh, these sums have 0.46 states per eV and atom at the Fermi level.", "The resistivity times λ is 20.5 × 10⁻¹⁶ Ω m² in the ab plane and 24.2 along c, with a harmonic mean of 21.6."]}, "run_times": {"this_property": ["r²SCAN single point with band energies, 2 runs (7 atoms, 7×7×7 k-mesh): 44 s (bands at 65 k-points) and 68 s (bands at 172 k-points) on 4 vCPUs (Intel Xeon).", "r²SCAN single point with band energies (7 atoms, 7×7×7 k-mesh, bands at 320 k-points): 28 s on 16 vCPUs (Intel Xeon).", "BoltzTraP2, band interpolation and Boltzmann transport, 2 runs (7 atoms, 6 bands): 4 s (65 irreducible k-points) and 4 s (172 irreducible k-points) on 4 vCPUs (AMD EPYC).", "Together these used 15 vCPU-minutes."]}}